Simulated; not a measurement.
{"property": "nucleation of a metal on a surface: a small cluster, flat against heaped", "metal": "Al", "atoms": 6, "substrate": "bare RuO₂(110)", "series": ["Al clusters on bare RuO₂(110), by the number of atoms", "Clusters of 6 atoms on bare RuO₂(110), by the metal", "Clusters of 6 Al atoms, by the substrate"], "slab": "The slab was cut from the bulk crystal, with 3 trilayers. The lowest is held at the bulk's places. Its cell has 108 atoms. This slab's lowest state is magnetic in r²SCAN+rVV10, and more weakly so in RPBE, which wasn't checked against a measurement.", "method": "Plane-wave PAW DFT, with a dipole correction, a 3×3 k-mesh and 0.15 eV of Gaussian smearing, from which the energies are extrapolated to none. PBEsol (cutoff 510 eV) chose the structures. r²SCAN+rVV10 (570 eV) and RPBE (510 eV) relaxed those again wherever they give a value, with no wider search. All are on r²SCAN+rVV10's lattice. In the DFT code each final energy had a search for lower electronic states with collinear spins, which doesn't try every magnetic order. There is no spin–orbit, zero-point or thermal term, and no vibrations were calculated. The free atom is in each method's lowest state, which needn't be the real atom's.", "search": "The learned potentials PET-MAD-S v1.6.0 and PET-OMat-S v1.0.0 (with D3) and a third one relaxed 530 random, grown and altered starts, and any that split or came within 4.3 Å of its periodic image was dropped. PBEsol at 450 eV on a 2×2 k-mesh shifted off Γ began to relax 24 of their low structures, and went on with 7, of which 3 had the full settings. A potential also chose some of the relaxations' steps, but every structure here ends on DFT's own forces (at most 0.06 eV/Å, or 0.08 in the other relaxed methods).", "definitions": "A cluster is heaped if an atom sits on top of others, or stands over 1.2 Å above one and clearly further from the slab, so an upright one counts. Any other is called flat, and can be tilted, puckered or even three-dimensional. Either may be a saddle. One under which a bond of the slab has parted counts apart, as reacted. Reactions, alloying and defects weren't searched for. But for their difference, the energies are of the lower of flat and heaped, and a positive binding is a gain.", "known_errors": "This method missed our own marks against measurements. In r²SCAN+rVV10, dimers' binding on metals had a median error of 47% (0.09 eV; always guessing the measured median gives 34%), too strong in 6 of 14, with the right sign in 10 of 11 changes over 0.1 eV. Lone atoms' binding, nearly all on metals, had a median error of 26% (0.53 eV; always guessing the measured median gives 15%), too strong in 21 of 26, with the right sign in 48 of 62 changes over 0.1 eV. Whether the flat cluster of six is the lower gave the observed wetting in 50 of 59 pairs, and wrongly said 'wets' in 9 and 'does not wet' in 0, while guessing that metals alone are wetted gets 50. No nitride, silica or passivated face was among these. A search of twice the effort from another seed, on 25 random pairs of this sort, ended over 0.1 eV lower for 8 of 129 structures and as much higher for 1 (by at most 1.2 eV, or 11% of that one's binding against free atoms). It found 6 forms that the first hadn't, and missed 3. With a denser mesh (and a metal one layer thicker) or a wider sheet, the binding per atom of 12 clusters of four against free atoms moved by at most 0.09 eV (2%). Heaped less flat moved by at most 0.11 eV (10% of its mean size), but for one case whose new search missed the lowest heap, by 2.0 eV.", "doubts": ["Some of these results are doubtful; see the notes after them."], "energies_eV": {"heaped less flat, for the whole cluster (positive if flat is lower)": {"PBEsol": 0.97, "r²SCAN+rVV10": 0.89, "RPBE": 0.65}, "binding per atom, against lone adatoms": {"PBEsol": 0.27, "r²SCAN+rVV10": -0.04, "RPBE": 0.06}, "binding of the last atom, against a lone adatom": {"PBEsol": 0.56, "r²SCAN+rVV10": -0.23, "RPBE": -0.32}, "energy per atom over the bulk metal": {"PBEsol": -1.02, "r²SCAN+rVV10": -1.17, "RPBE": -0.82}, "binding per atom, against free atoms": {"PBEsol": 4.83, "r²SCAN+rVV10": 4.91, "RPBE": 3.97}, "binding against two clusters, of 4 and 2 atoms": {"PBEsol": -0.56, "r²SCAN+rVV10": -0.75, "RPBE": -0.62}, "binding against two clusters, of 3 and 3 atoms": {"PBEsol": 0.22, "r²SCAN+rVV10": 0.05, "RPBE": 0.37}}, "agreement_on_the_sign": {"heaped less flat, for the whole cluster (positive if flat is lower)": "all 3 methods agree", "binding per atom, against lone adatoms": "too close to tell, as a value is within 0.04 eV of zero"}, "reacted_over_the_lowest_intact_in_PBEsol_eV": -6.53, "structures_in_PBEsol": {"surface_cell_ang": [[11.25, 0.0], [-4.16, 10.45]], "flat": {"shape": "planar", "raised_atoms": 0, "distances_between_neighbours_ang": [2.55, 2.55, 2.55, 2.55, 2.91, 2.91], "each_atom's_nearest_in_the_slab_ang": ["O 1.79", "O 1.78, O 2.01", "O 1.78, O 2.01", "O 1.78, O 2.01", "O 1.78, O 2.01", "O 1.79"], "heights_over_the_clean_slab's_highest_atom_but_H_ang": [1.23, 0.7, 0.7, 0.7, 0.7, 1.23], "largest_move_of_a_slab_atom_but_H_ang": 0.22, "bader_charge_e": 7.24, "atoms'_Hirshfeld_moments_muB": [0.0, 0.0, 0.0, 0.0, 0.0, 0.0], "moment_of_the_cell_muB": 0.0, "work_function_eV": 4.22, "binding_within_the_cluster_lifted_off_and_frozen_eV": 11.04, "binding_of_that_frozen_cluster_to_the_slab_eV": 17.94, "distance_to_its_periodic_image_ang": 5.5, "atoms_from_its_middle_ang": ["Al -0.99 -1.46 0.35", "Al -2.86 0.18 -0.18", "Al 2.86 -0.18 -0.18", "Al 1.23 -2.59 -0.18", "Al -1.23 2.59 -0.18", "Al 0.99 1.46 0.36"], "nearest_slab_atoms_ang": ["O 0.90 -4.25 -0.72", "O -4.28 -0.74 -0.72", "O 4.28 0.74 -0.72", "O -0.90 4.25 -0.72", "O 1.77 2.61 -0.77", "O -1.77 -2.61 -0.77", "O 2.01 0.13 -1.97", "O 0.62 -1.91 -1.97", "O -2.01 -0.13 -1.97", "O -0.62 1.91 -1.97", "Ru 2.68 -1.82 -2.04", "Ru -2.68 1.81 -2.04", "Ru 0.51 3.54 -2.06", "Ru 3.10 1.79 -2.06", "Ru -3.10 -1.79 -2.06", "Ru -0.51 -3.54 -2.06", "O 3.23 -3.69 -2.01", "O -4.63 1.63 -2.01", "O -3.23 3.69 -2.01", "O 4.63 -1.63 -2.01", "Ru 0.00 0.00 -2.00", "Ru 2.08 -5.23 -2.03", "Ru -5.63 0.00 -2.03"]}, "heaped": {"shape": "three-dimensional", "raised_atoms": 1, "distances_between_neighbours_ang": [2.51, 2.58, 2.75, 2.82, 2.88, 2.98, 3.02, 3.16, 3.29], "each_atom's_nearest_in_the_slab_ang": ["O 1.76, O 1.86", "O 1.78, O 1.93", "O 1.80, O 1.91", "O 1.82, O 1.91, O 1.91", "O 1.86, O 1.87, O 1.91", "O 3.34"], "heights_over_the_clean_slab's_highest_atom_but_H_ang": [0.58, 0.69, 0.64, 0.61, 0.64, 2.24], "largest_move_of_a_slab_atom_but_H_ang": 0.48, "bader_charge_e": 7.95, "atoms'_Hirshfeld_moments_muB": [0.0, 0.0, 0.0, 0.0, 0.0, 0.0], "moment_of_the_cell_muB": 3.7, "work_function_eV": 4.5, "binding_within_the_cluster_lifted_off_and_frozen_eV": 11.16, "binding_of_that_frozen_cluster_to_the_slab_eV": 16.86, "distance_to_its_periodic_image_ang": 5.3, "atoms_from_its_middle_ang": ["Al 3.43 -0.75 -0.32", "Al 1.15 0.90 -0.21", "Al -1.33 2.37 -0.26", "Al -2.55 -0.55 -0.29", "Al 0.00 -2.19 -0.26", "Al -0.70 0.22 1.34"], "nearest_slab_atoms_ang": ["O 4.16 0.81 -0.72", "O 1.55 2.53 -0.78", "O -1.15 4.11 -0.70", "O -4.29 -0.80 -0.71", "O -1.85 -2.31 -0.52", "O 4.40 -1.68 -1.61", "O 0.49 -3.95 -0.65", "O -2.28 -0.20 -2.14", "O -0.88 1.88 -2.05", "O 0.28 -1.93 -2.13", "O 1.74 0.12 -1.88", "Ru 2.27 -1.90 -2.07", "Ru -3.33 -1.91 -2.18", "Ru -0.83 -3.57 -2.14", "Ru -0.30 -0.03 -2.05", "Ru -2.93 1.75 -2.13", "Ru 0.26 3.49 -2.07", "Ru 2.90 1.74 -2.10", "Ru 5.51 -0.03 -2.03", "O -3.49 3.62 -1.96", "O 4.17 0.78 -3.24"]}, "reacted": {"shape": "three-dimensional", "distances_between_neighbours_ang": [2.58, 2.58, 2.72, 2.76, 2.93, 2.94, 3.03, 3.06, 3.18], "each_atom's_nearest_in_the_slab_ang": ["O 1.70, O 1.82, O 1.85", "O 1.76, O 1.79, O 1.79", "O 1.83, O 1.85, O 1.87", "O 1.74, O 1.77, O 1.92", "O 1.76, O 1.82, O 1.87, O 1.90", "O 1.74, O 1.78, O 1.86, O 1.87"], "heights_over_the_clean_slab's_highest_atom_but_H_ang": [1.54, -0.41, 0.42, 0.93, 0.72, 0.44], "slab_bonds_parted": {"O–Ru": 11}, "largest_move_of_a_slab_atom_but_H_ang": 3.98, "bader_charge_e": 14.38, "atoms'_Hirshfeld_moments_muB": [0.0, 0.0, 0.0, 0.0, 0.0, 0.0], "moment_of_the_cell_muB": 4.1, "work_function_eV": 4.86, "distance_to_its_periodic_image_ang": 5.6, "atoms_from_its_middle_ang": ["Al 0.33 -0.68 0.94", "Al -2.78 2.04 -1.02", "Al 0.02 1.78 -0.19", "Al -2.14 -0.29 0.32", "Al 2.67 0.05 0.11", "Al 1.90 -2.90 -0.17"], "nearest_slab_atoms_ang": ["O -1.19 -0.88 1.66", "O 0.98 -4.38 -0.18", "O -3.07 3.70 -1.53", "O 4.29 0.61 -0.29", "O -3.76 -0.71 -0.28", "O 1.96 -1.51 0.94", "O -4.54 1.76 -1.13", "O -1.76 1.59 0.38", "O 2.16 -0.03 -1.63", "O 1.23 0.94 0.91", "O -0.47 1.54 -1.95", "O 1.02 -2.19 -1.65", "O 3.42 -3.67 -0.95", "Ru -2.08 0.36 -2.58", "Ru 3.19 -1.91 -2.04", "Ru 0.64 3.40 -2.04", "Ru -2.52 -1.83 -1.72", "Ru 3.24 1.71 -1.80", "Ru 0.01 -0.45 -1.69", "Ru 2.23 -5.23 -1.66", "Ru -5.04 3.50 -1.84", "Ru -0.30 -3.66 -1.76", "O -2.38 1.81 -3.80", "Ru -5.34 0.02 -1.53", "O 0.99 -4.47 -3.00", "O -3.86 -0.56 -2.87"]}}, "lone_adatom": {"binding_against_the_free_atom_eV": {"PBEsol": 4.56, "r²SCAN+rVV10": 4.95, "RPBE": 3.91}, "in_PBEsol": {"each_atom's_nearest_in_the_slab_ang": ["O 1.84, O 1.84, O 1.92"], "heights_over_the_clean_slab's_highest_atom_but_H_ang": [0.76], "largest_move_of_a_slab_atom_but_H_ang": 0.26, "bader_charge_e": 1.78, "atoms'_Hirshfeld_moments_muB": [-0.6], "moment_of_the_cell_muB": 4.8, "work_function_eV": 4.99}}, "free_atom's_unpaired_electrons": {"PBEsol": 1.0, "r²SCAN+rVV10": 1.0, "RPBE": 1.0}, "bulk_metal_cohesive_energy_eV": {"PBEsol": 3.81, "r²SCAN+rVV10": 3.74, "RPBE": 3.16}, "clean_slab_in_PBEsol": {"work_function_eV": 5.39}, "other_runs": "Those of the lone adatom, the clean slab and the other references are in this pair's record of two atoms, and each smaller cluster's in its own.", "notes_on_the_results": {"doubts": ["With 4, 5 and 6 Al a learned potential gave a lower structure that came too near its periodic image, such as an endless chain, so a larger cell may hold a lower and longer shape.", "With 2, 3, 4, 5 and 6 Al a reacted structure lies lower in PBEsol, so the intact ones that the energies use are only metastable.", "The clean slab is magnetic in PBEsol, r²SCAN+rVV10 and RPBE, which may be an artefact, and the energies there include whatever of that magnetism the metal quenches."]}, "run_times": ["relaxations with a learned potential, and not DFT, 5 runs (114 atoms): 2 to 54 s each on one shared H100.", "search for a cluster's structures on the learned potential PET-MAD-S v1.6.0 (114 atoms): 1,395 s on 8 vCPUs (AMD EPYC).", "search for a cluster's structures on the learned potential PET-OMat-S v1.0.0 (114 atoms): 1,116 s on 8 vCPUs (Intel Xeon).", "PBEsol points of a first look at a cluster, in the DFT code, 11 runs (114 atoms): 91 to 448 s each on 16 vCPUs (AMD EPYC, AMD EPYC 9755, Intel Xeon).", "PBEsol points of a first look at a cluster (first steps chosen on PET-MAD-S v1.6.0, corrected to them), in the DFT code, 6 runs (114 atoms): 137 to 314 s each on 16 vCPUs (AMD EPYC 9755, Intel Xeon, Intel Xeon 6975P-C).", "PBEsol points of a first look at a cluster (first steps chosen on PET-OMat-S v1.0.0, corrected to them), in the DFT code, 7 runs (114 atoms): 142 to 612 s each on 16 vCPUs (AMD EPYC, AMD EPYC 9755, Intel Xeon, Intel Xeon 6975P-C).", "PBEsol points that relax a cluster, in the DFT code, 3 runs (114 atoms): 262 to 521 s each on 16 vCPUs (AMD EPYC).", "PBEsol points that relax a cluster (first steps chosen on PET-OMat-S v1.0.0, corrected to them), in the DFT code, 3 runs (114 atoms): 226 to 1,232 s each on 16 vCPUs (AMD EPYC, Intel Xeon).", "PBEsol points that relax a cluster, with the search for lower states (first steps chosen on PET-MAD-S v1.6.0, corrected to them), in the DFT code (114 atoms): 1,306 s on 32 vCPUs (Intel Xeon).", "PBEsol points that relax a cluster, with the search for lower states (first steps chosen on PET-OMat-S v1.0.0, corrected to them), in the DFT code (114 atoms): 1,000 s on 32 vCPUs (AMD EPYC).", "PBEsol points that relax a cluster, with the search for lower states, in the DFT code (114 atoms): 1,252 s on 32 vCPUs (Intel Xeon).", "r²SCAN+rVV10 points that relax a cluster, with the search for lower states (first steps chosen on PET-MAD-S v1.6.0, corrected to them), in the DFT code (114 atoms): 760 s on 32 vCPUs (Intel Xeon).", "RPBE points that relax a cluster, with the search for lower states (first steps chosen on PET-MAD-S v1.6.0, corrected to them), in the DFT code (114 atoms): 808 s on 32 vCPUs (Intel Xeon).", "PBEsol single points of a cluster lifted off its slab, with the search for lower states, in the DFT code, 2 runs (6 atoms): 67 to 74 s each on 8 vCPUs (Intel Xeon).", "r²SCAN+rVV10 points that relax a cluster, with the search for lower states (first steps chosen on PET-OMat-S v1.0.0, corrected to them), in the DFT code (114 atoms): 600 s on 32 vCPUs (AMD EPYC).", "RPBE points that relax a cluster, with the search for lower states (first steps chosen on PET-OMat-S v1.0.0, corrected to them), in the DFT code (114 atoms): 429 s on 32 vCPUs (AMD EPYC)."]}